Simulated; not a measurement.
{"series": "Thermal ALD on Ir(211) with NH3", "what_changes": "the metal's precursor", "about": "These values are gathered from the members' own records, and the series may have further members that aren't given here. A pair of members is compared in the methods that have both. The methods disagree on it if two put it in opposite orders, each by more than any stated margin, and it's otherwise too close to tell if one is within that margin. Signs are counted likewise. A percentage is null where the mean size is within the margin. Agreement between methods doesn't show that they're right.", "quantities": [{"quantity": "the lowest temperature at which the film grows, limited or not, in K", "methods_and_checks": ["Our own mean-field simulations of thermal ALD on one face of the film, every 25 °C from 50 to 650 °C, with rate constants from plane-wave DFT: rev-vdW-DF2's structures and vibrations, and each functional's single points. The model has only the film's own surface and buries free carbon only where a quantity says so, so it can miss the decomposition that ends a real window. It assumes that by-products never return, so that an uphill cycle can run, that a dose of Si or B limits itself, and that just one layer of a compound film can react in a cycle, and mixes freely. It also assumes that H and a co-reactant's own species don't crowd the precursor's, though in DFT's layers they do. Many windows rest on that, so a note gives rev-vdW-DF2's value with shared crowding where it differs. Each cycle has its own list of steps, whose choice can change a carbon-bearing precursor's growth hundreds of times, and decide whether there is any. A full layer can jam, since a step's products need their whole size in it, which can give a false lack of growth. Growth counts as the film's where it's near its composition, the precursor doesn't go on depositing with its residues, and no one foreign solid stays favoured, with over one atom a nm² of its foreign elements on the face, through all the doses (in unlimited growth, the precursor's) of the last cycle, or of most of the last ones where they swing. One usually is after some dose, so a real film may be impure. Growth doesn't count as self-limited where a longer dose of the precursor, or of a co-reactant with Al or Zn, was found to raise the deposit steeply, to several layers. All four functionals put every checked deposition from a halide, a carbonyl or RuO4 too far uphill, by about half of its enthalpy's mean size, so a lack of growth, or etching, may be false even where they agree. This model missed our pass mark against published processes (70% of each outcome right, and temperatures within 50 K, better than guessing their median and 75% in order). So did an earlier version, whose cases guided its changes. It ran at its own doses, on flat faces, and is fitted to no case, but wasn't built blind to any. Growth counted, self-limited or not, at any temperature that the paper tried, unless one foreign solid stayed favoured. The figures are rev-vdW-DF2's. Its new cases are too few for a pass. Of 6 processes that grew the metal, it grew it in 3, but all of those are just old cases with one more dose. In 6 that grew an oxide or a nitride, it grew no metal, but nothing else either. For 7 precursors, its temperatures of decomposition were a mean 219 K from the published ones (42% of the absolute temperature; +162 K with its sign), or 120 K (23%; +40 K) if their carbon can become graphite, against 85 K for guessing their median. Many of the published ones are only upper bounds, and one is disputed. On the old cases, which are no test of the changes, it grew the metal in 19 of the 24 that did (RPBE in 4, and rev-vdW-DF2 in 2 if every adsorbate crowds every other), and wrongly in 3 of the 11 that didn't. It was off by 78 K (16%; +58 K) in 18 lowest reported temperatures of growth, against 47 K for guessing, and by 267 K (50%; +255 K) in 8 of decomposition, or 126 K (24%; +37 K) with graphite, against 86 K. Temperatures outside 50 to 650 °C count as those ends, and without graphite 9 of the 15 precursors didn't decompose below 650 °C. Most of the processes that grew the metal burn the ligands of Ru, Rh or Ir, and none confirms the model's growth from a chloride, or of a silicide or an aluminide. The model also missed our pass mark on published processes for Co, Cu, Ni, Pt, W and four nitrides, with no silicide or aluminide among them. They were listed beforehand, but the model was then changed after runs on closely related cycles, and a few weren't calculated. In rev-vdW-DF2 it grew the metal in 13 of 15 that did (7 if every adsorbate crowds every other, and 4 in RPBE), though two of those were only a Cu precursor's own decomposition. The count stayed at 13 until more of nitrogen's steps were added, which made it 14, but that came after these results had been seen, so the gain is no test. It grew the metal in just 2 of 12 more that had been set aside as poorer tests. It grew a conducting nitride in 2 of 10 that did, and only from 450 °C. Of 28 that gave an oxide, another nitride or nothing, it wrongly grew the conductor in 11 (4 with that crowding), and nothing in 14. With O₂ or O₃ as the only co-reactant, all 12 processes of Co, Cu, Ni and W really gave oxides, but it gave the metal in 7. It was off by a mean 122 K (23% of the absolute temperature; +89 K with its sign) in 11 lowest reported temperatures of growth, most of all on the nitrides, against 79 K for guessing their median. In 11 temperatures of decomposition, many only bounds and none on Cu or Ni, it was off by 264 K (51%; +264 K), or 135 K (26%; +84 K) with graphite, against 66 K. Those figures count as 650 °C the 2 that didn't grow below that, and the 7 that didn't decompose (1 with graphite)."], "members": [{"member": "Ir(C2H4)2(acac)", "note": "With shared crowding, 748 K. How much of it would form wasn't calculated. At 350 °C rev-vdW-DF2 favours solid C after Ir(C2H4)2(acac), by 1.07 eV an atom. The model keeps such atoms on top, for another dose to remove, so a real film may be less pure, or that solid. In the model all sites are alike, and each fragment and top has the best place that was found, so on this face every site can act as the step's edge, and the terraces have no paths of their own. The precursor's carbon has no sink in the model's main runs, so any that stays shuts the face, and limits the growth by assumption. A lack of deposition by the precursor alone, or a window's upper end, is therefore no sign that it's stable.", "rev-vdW-DF2": 548.0, "r²SCAN+rVV10": 573.0, "optB88-vdW": 548.0, "RPBE": 548.0}, {"member": "Ir(C2H4)2Cp", "note": "With shared crowding, 848 K. The cycles already deposit from 348 K in rev-vdW-DF2 (solid C), 348 K in optB88-vdW (solid C) and 473 K in RPBE (solid C), and only the favouring of that solid keeps this from counting. How much of it would form wasn't calculated. At 350 °C rev-vdW-DF2 favours solid C after Ir(C2H4)2Cp, by 1.11 eV an atom. The model keeps such atoms on top, for another dose to remove, so a real film may be less pure, or that solid. In the model all sites are alike, and each fragment and top has the best place that was found, so on this face every site can act as the step's edge, and the terraces have no paths of their own. As the precursor lands, a ligand already lets go of much of its hold on the metal, so its binding includes that, and its first barriers aren't those of the whole molecule. Whether a search finds such a form is partly chance, and can make similar precursors' binding differ by over 2 eV. The precursor's carbon has no sink in the model's main runs, so any that stays shuts the face, and limits the growth by assumption. A lack of deposition by the precursor alone, or a window's upper end, is therefore no sign that it's stable. In the other limit, if its carbon can also become graphite with no barrier, which may be too easy, the precursor alone first goes on depositing at 400 °C in rev-vdW-DF2.", "rev-vdW-DF2": 573.0, "optB88-vdW": 573.0}, {"member": "Ir(CH2CHCH2)(CO)3", "note": "None up to 923 K in rev-vdW-DF2, r²SCAN+rVV10 and optB88-vdW. How much of it would form wasn't calculated. In the model all sites are alike, and each fragment and top has the best place that was found, so on this face every site can act as the step's edge, and the terraces have no paths of their own. As the precursor lands, a ligand already lets go of much of its hold on the metal, so its binding includes that, and its first barriers aren't those of the whole molecule. Whether a search finds such a form is partly chance, and can make similar precursors' binding differ by over 2 eV. The precursor's carbon has no sink in the model's main runs, so any that stays shuts the face, and limits the growth by assumption. A lack of deposition by the precursor alone, or a window's upper end, is therefore no sign that it's stable. In the other limit, if its carbon can also become graphite with no barrier, which may be too easy, the precursor alone first goes on depositing at 50 °C in rev-vdW-DF2. Only thresholds tell the two apart, so it may still rise in step with the dose. ", "RPBE": 573.0}, {"member": "Ir(CH2CHCH2)3", "note": "None up to 923 K in RPBE. With shared crowding, none. The cycles already deposit from 323 K in rev-vdW-DF2 (solid C), 323 K in r²SCAN+rVV10 (solid C), 323 K in optB88-vdW (solid C) and 523 K in RPBE (solid C), and only the favouring of that solid keeps this from counting. How much of it would form wasn't calculated. At 300 °C rev-vdW-DF2 favours solid C after Ir(CH2CHCH2)3, by 1.25 eV an atom. The model keeps such atoms on top, for another dose to remove, so a real film may be less pure, or that solid. In the model all sites are alike, and each fragment and top has the best place that was found, so on this face every site can act as the step's edge, and the terraces have no paths of their own. As the precursor lands, a ligand already lets go of much of its hold on the metal, so its binding includes that, and its first barriers aren't those of the whole molecule. Whether a search finds such a form is partly chance, and can make similar precursors' binding differ by over 2 eV. The precursor's carbon has no sink in the model's main runs, so any that stays shuts the face, and limits the growth by assumption. A lack of deposition by the precursor alone, or a window's upper end, is therefore no sign that it's stable. In the other limit, if its carbon can also become graphite with no barrier, which may be too easy, the precursor alone first goes on depositing at 50 °C in rev-vdW-DF2. Only thresholds tell the two apart, so it may still rise in step with the dose. ", "rev-vdW-DF2": 573.0, "optB88-vdW": 573.0}, {"member": "Ir(CH2CHCHCH2)Cp", "note": "With shared crowding, none. The cycles already deposit from 423 K in rev-vdW-DF2 (solid C), 448 K in r²SCAN+rVV10 (solid C), 423 K in optB88-vdW (solid C) and 573 K in RPBE (solid C), and only the favouring of that solid keeps this from counting. How much of it would form wasn't calculated. At 375 °C rev-vdW-DF2 favours solid C after Ir(CH2CHCHCH2)Cp, by 1.24 eV an atom. The model keeps such atoms on top, for another dose to remove, so a real film may be less pure, or that solid. In the model all sites are alike, and each fragment and top has the best place that was found, so on this face every site can act as the step's edge, and the terraces have no paths of their own. As the precursor lands, a ligand already lets go of much of its hold on the metal, so its binding includes that, and its first barriers aren't those of the whole molecule. Whether a search finds such a form is partly chance, and can make similar precursors' binding differ by over 2 eV. The precursor's carbon has no sink in the model's main runs, so any that stays shuts the face, and limits the growth by assumption. A lack of deposition by the precursor alone, or a window's upper end, is therefore no sign that it's stable. In the other limit, if its carbon can also become graphite with no barrier, which may be too easy, the precursor alone first goes on depositing at 375 °C in rev-vdW-DF2. At 375 °C in r²SCAN+rVV10 the cycles don't settle, but swing, and their mean is given. Such swings need the model's uniform layer, and may not be real.", "r²SCAN+rVV10": 673.0}, {"member": "Ir(EtCp)(chd)", "note": "None up to 923 K in optB88-vdW. With shared crowding, none. The cycles already deposit from 523 K in rev-vdW-DF2 (solid C), 648 K in r²SCAN+rVV10 (solid C) and 323 K in optB88-vdW (solid C), and only the favouring of that solid keeps this from counting. How much of it would form wasn't calculated. At 400 °C rev-vdW-DF2 favours solid C after Ir(EtCp)(chd), by 0.79 eV an atom. The model keeps such atoms on top, for another dose to remove, so a real film may be less pure, or that solid. At 525 to 575 °C in rev-vdW-DF2 the deposit rises in step with the precursor's dose, though the precursor alone deposits almost nothing. That run has only the shared steps, and may crowd the precursor's own O, N or Si differently, so either result may be false. In the model all sites are alike, and each fragment and top has the best place that was found, so on this face every site can act as the step's edge, and the terraces have no paths of their own. As the precursor lands, a ligand already lets go of much of its hold on the metal, so its binding includes that, and its first barriers aren't those of the whole molecule. Whether a search finds such a form is partly chance, and can make similar precursors' binding differ by over 2 eV. The precursor's carbon has no sink in the model's main runs, so any that stays shuts the face, and limits the growth by assumption. A lack of deposition by the precursor alone, or a window's upper end, is therefore no sign that it's stable. In the other limit, if its carbon can also become graphite with no barrier, which may be too easy, the precursor alone first goes on depositing at 50 °C in rev-vdW-DF2. Growth counts as self-limited at 150 to 350 °C in optB88-vdW; 325 to 350 and 475 to 650 °C in RPBE, though it's unlimited at a lower temperature. Only thresholds tell the two apart, so it may still rise in step with the dose.", "rev-vdW-DF2": 673.0, "r²SCAN+rVV10": 698.0, "RPBE": 398.0}, {"member": "Ir(EtCp)(cod)", "note": "With shared crowding, 673 K. How much of it would form wasn't calculated. At 375 °C rev-vdW-DF2 favours solid C after Ir(EtCp)(cod), by 0.73 eV an atom. The model keeps such atoms on top, for another dose to remove, so a real film may be less pure, or that solid. In the model all sites are alike, and each fragment and top has the best place that was found, so on this face every site can act as the step's edge, and the terraces have no paths of their own. As the precursor lands, a ligand already lets go of much of its hold on the metal, so its binding includes that, and its first barriers aren't those of the whole molecule. Whether a search finds such a form is partly chance, and can make similar precursors' binding differ by over 2 eV. The precursor's carbon has no sink in the model's main runs, so any that stays shuts the face, and limits the growth by assumption. A lack of deposition by the precursor alone, or a window's upper end, is therefore no sign that it's stable. In the other limit, if its carbon can also become graphite with no barrier, which may be too easy, the precursor alone first goes on depositing at 375 °C in rev-vdW-DF2. At 350 °C in r²SCAN+rVV10; 375 to 400 °C in optB88-vdW the cycles don't settle, but swing, and their mean is given. Such swings need the model's uniform layer, and may not be real.", "r²SCAN+rVV10": 648.0, "optB88-vdW": 648.0, "RPBE": 648.0}, {"member": "Ir(MeCp)(chd)", "note": "With shared crowding, none. How much of it would form wasn't calculated. At 375 °C rev-vdW-DF2 favours solid C after Ir(MeCp)(chd), by 0.78 eV an atom. The model keeps such atoms on top, for another dose to remove, so a real film may be less pure, or that solid. At 575 °C in r²SCAN+rVV10 the deposit rises in step with the precursor's dose, though the precursor alone deposits almost nothing. That run has only the shared steps, and may crowd the precursor's own O, N or Si differently, so either result may be false. In the model all sites are alike, and each fragment and top has the best place that was found, so on this face every site can act as the step's edge, and the terraces have no paths of their own. As the precursor lands, a ligand already lets go of much of its hold on the metal, so its binding includes that, and its first barriers aren't those of the whole molecule. Whether a search finds such a form is partly chance, and can make similar precursors' binding differ by over 2 eV. The precursor's carbon has no sink in the model's main runs, so any that stays shuts the face, and limits the growth by assumption. A lack of deposition by the precursor alone, or a window's upper end, is therefore no sign that it's stable. In the other limit, if its carbon can also become graphite with no barrier, which may be too easy, the precursor alone first goes on depositing at 75 °C in rev-vdW-DF2. Only thresholds tell the two apart, so it may still rise in step with the dose."}, {"member": "Ir(MeCp)(cod)", "note": "With shared crowding, 723 K. The cycles already deposit from 648 K in rev-vdW-DF2 (solid C), 673 K in r²SCAN+rVV10 (solid C) and 648 K in optB88-vdW (solid C), and only the favouring of that solid keeps this from counting. How much of it would form wasn't calculated. At 400 °C rev-vdW-DF2 favours solid C after Ir(MeCp)(cod), by 1.05 eV an atom. The model keeps such atoms on top, for another dose to remove, so a real film may be less pure, or that solid. In the model all sites are alike, and each fragment and top has the best place that was found, so on this face every site can act as the step's edge, and the terraces have no paths of their own. As the precursor lands, a ligand already lets go of much of its hold on the metal, so its binding includes that, and its first barriers aren't those of the whole molecule. Whether a search finds such a form is partly chance, and can make similar precursors' binding differ by over 2 eV. The precursor's carbon has no sink in the model's main runs, so any that stays shuts the face, and limits the growth by assumption. A lack of deposition by the precursor alone, or a window's upper end, is therefore no sign that it's stable. In the other limit, if its carbon can also become graphite with no barrier, which may be too easy, the precursor alone first goes on depositing at 375 °C in rev-vdW-DF2. At 325 to 375 °C in rev-vdW-DF2; 375 to 400 °C in r²SCAN+rVV10; 350 to 400 °C in optB88-vdW the cycles don't settle, but swing, and their mean is given. Such swings need the model's uniform layer, and may not be real.", "rev-vdW-DF2": 673.0, "r²SCAN+rVV10": 698.0, "optB88-vdW": 698.0, "RPBE": 523.0}, {"member": "Ir(acac)(CO)2", "note": "With shared crowding, 723 K. How much of it would form wasn't calculated. At 350 °C rev-vdW-DF2 favours solid C after Ir(acac)(CO)2, by 1.11 eV an atom. The model keeps such atoms on top, for another dose to remove, so a real film may be less pure, or that solid. In the model all sites are alike, and each fragment and top has the best place that was found, so on this face every site can act as the step's edge, and the terraces have no paths of their own. As the precursor lands, a ligand already lets go of much of its hold on the metal, so its binding includes that, and its first barriers aren't those of the whole molecule. Whether a search finds such a form is partly chance, and can make similar precursors' binding differ by over 2 eV. The precursor's carbon has no sink in the model's main runs, so any that stays shuts the face, and limits the growth by assumption. A lack of deposition by the precursor alone, or a window's upper end, is therefore no sign that it's stable.", "rev-vdW-DF2": 548.0, "r²SCAN+rVV10": 573.0, "optB88-vdW": 548.0}, {"member": "Ir(acac)3", "note": "None up to 923 K in RPBE. With shared crowding, 573 K. The cycles already deposit from 523 K in rev-vdW-DF2 (solid C), 523 K in r²SCAN+rVV10 (solid C) and 523 K in optB88-vdW (solid C), and only the favouring of that solid keeps this from counting. How much of it would form wasn't calculated. At 350 °C rev-vdW-DF2 favours solid C after Ir(acac)3, by 0.64 eV an atom. The model keeps such atoms on top, for another dose to remove, so a real film may be less pure, or that solid. In the model all sites are alike, and each fragment and top has the best place that was found, so on this face every site can act as the step's edge, and the terraces have no paths of their own. The precursor's carbon has no sink in the model's main runs, so any that stays shuts the face, and limits the growth by assumption. A lack of deposition by the precursor alone, or a window's upper end, is therefore no sign that it's stable. In the other limit, if its carbon can also become graphite with no barrier, which may be too easy, the precursor alone first goes on depositing at 250 °C in rev-vdW-DF2.", "rev-vdW-DF2": 548.0, "r²SCAN+rVV10": 573.0, "optB88-vdW": 548.0}, {"member": "Ir(cod)Cp", "note": "With shared crowding, 698 K. The cycles already deposit from 698 K in r²SCAN+rVV10 (solid C) and 698 K in optB88-vdW (solid C), and only the favouring of that solid keeps this from counting. How much of it would form wasn't calculated. At 375 °C rev-vdW-DF2 favours solid C after Ir(cod)Cp, by 1.40 eV an atom. The model keeps such atoms on top, for another dose to remove, so a real film may be less pure, or that solid. In the model all sites are alike, and each fragment and top has the best place that was found, so on this face every site can act as the step's edge, and the terraces have no paths of their own. As the precursor lands, a ligand already lets go of much of its hold on the metal, so its binding includes that, and its first barriers aren't those of the whole molecule. Whether a search finds such a form is partly chance, and can make similar precursors' binding differ by over 2 eV. The precursor's carbon has no sink in the model's main runs, so any that stays shuts the face, and limits the growth by assumption. A lack of deposition by the precursor alone, or a window's upper end, is therefore no sign that it's stable. In the other limit, if its carbon can also become graphite with no barrier, which may be too easy, the precursor alone first goes on depositing at 400 °C in rev-vdW-DF2. At 400 and 450 °C in r²SCAN+rVV10; 375 to 400 and 450 °C in optB88-vdW; 275 °C in RPBE the cycles don't settle, but swing, and their mean is given. Such swings need the model's uniform layer, and may not be real.", "r²SCAN+rVV10": 723.0, "optB88-vdW": 723.0, "RPBE": 523.0}, {"member": "Ir(hfac)(CO)2", "note": "With shared crowding, 573 K. How much of it would form wasn't calculated. At 350 °C rev-vdW-DF2 favours solid C after Ir(hfac)(CO)2, by 1.01 eV an atom. The model keeps such atoms on top, for another dose to remove, so a real film may be less pure, or that solid. In the model all sites are alike, and each fragment and top has the best place that was found, so on this face every site can act as the step's edge, and the terraces have no paths of their own. As the precursor lands, a ligand already lets go of much of its hold on the metal, so its binding includes that, and its first barriers aren't those of the whole molecule. Whether a search finds such a form is partly chance, and can make similar precursors' binding differ by over 2 eV. The precursor's carbon has no sink in the model's main runs, so any that stays shuts the face, and limits the growth by assumption. A lack of deposition by the precursor alone, or a window's upper end, is therefore no sign that it's stable. In the other limit, if its carbon can also become graphite with no barrier, which may be too easy, the precursor alone still stops up to 650 °C in rev-vdW-DF2. Other residues, or fragments that don't reach bare C, can still shut the face, so that is no sign of stability either.", "rev-vdW-DF2": 548.0, "r²SCAN+rVV10": 573.0, "optB88-vdW": 548.0}, {"member": "IrCp(CO)2", "note": "With shared crowding, 873 K. How much of it would form wasn't calculated. At 350 °C rev-vdW-DF2 favours solid C after IrCp(CO)2, by 1.45 eV an atom. The model keeps such atoms on top, for another dose to remove, so a real film may be less pure, or that solid. In the model all sites are alike, and each fragment and top has the best place that was found, so on this face every site can act as the step's edge, and the terraces have no paths of their own. As the precursor lands, a ligand already lets go of much of its hold on the metal, so its binding includes that, and its first barriers aren't those of the whole molecule. Whether a search finds such a form is partly chance, and can make similar precursors' binding differ by over 2 eV. The precursor's carbon has no sink in the model's main runs, so any that stays shuts the face, and limits the growth by assumption. A lack of deposition by the precursor alone, or a window's upper end, is therefore no sign that it's stable. In the other limit, if its carbon can also become graphite with no barrier, which may be too easy, the precursor alone first goes on depositing at 425 °C in rev-vdW-DF2.", "rev-vdW-DF2": 573.0, "optB88-vdW": 573.0, "RPBE": 573.0}, {"member": "IrF6", "note": "None up to 923 K in optB88-vdW and RPBE. With shared crowding, none. In the model all sites are alike, and each fragment and top has the best place that was found, so on this face every site can act as the step's edge, and the terraces have no paths of their own.", "rev-vdW-DF2": 448.0, "r²SCAN+rVV10": 573.0}]}, {"quantity": "the lowest temperature at which the precursor by itself goes on depositing its metal, or a carbide, nitride, oxide or phosphide of it, in K", "methods_and_checks": ["Our own mean-field simulations of thermal ALD on one face of the film, every 25 °C from 50 to 650 °C, with rate constants from plane-wave DFT: rev-vdW-DF2's structures and vibrations, and each functional's single points. The model has only the film's own surface and buries free carbon only where a quantity says so, so it can miss the decomposition that ends a real window. It assumes that by-products never return, so that an uphill cycle can run, that a dose of Si or B limits itself, and that just one layer of a compound film can react in a cycle, and mixes freely. It also assumes that H and a co-reactant's own species don't crowd the precursor's, though in DFT's layers they do. Many windows rest on that, so a note gives rev-vdW-DF2's value with shared crowding where it differs. Each cycle has its own list of steps, whose choice can change a carbon-bearing precursor's growth hundreds of times, and decide whether there is any. A full layer can jam, since a step's products need their whole size in it, which can give a false lack of growth. Growth counts as the film's where it's near its composition, the precursor doesn't go on depositing with its residues, and no one foreign solid stays favoured, with over one atom a nm² of its foreign elements on the face, through all the doses (in unlimited growth, the precursor's) of the last cycle, or of most of the last ones where they swing. One usually is after some dose, so a real film may be impure. Growth doesn't count as self-limited where a longer dose of the precursor, or of a co-reactant with Al or Zn, was found to raise the deposit steeply, to several layers. All four functionals put every checked deposition from a halide, a carbonyl or RuO4 too far uphill, by about half of its enthalpy's mean size, so a lack of growth, or etching, may be false even where they agree. This model missed our pass mark against published processes (70% of each outcome right, and temperatures within 50 K, better than guessing their median and 75% in order). So did an earlier version, whose cases guided its changes. It ran at its own doses, on flat faces, and is fitted to no case, but wasn't built blind to any. Growth counted, self-limited or not, at any temperature that the paper tried, unless one foreign solid stayed favoured. The figures are rev-vdW-DF2's. Its new cases are too few for a pass. Of 6 processes that grew the metal, it grew it in 3, but all of those are just old cases with one more dose. In 6 that grew an oxide or a nitride, it grew no metal, but nothing else either. For 7 precursors, its temperatures of decomposition were a mean 219 K from the published ones (42% of the absolute temperature; +162 K with its sign), or 120 K (23%; +40 K) if their carbon can become graphite, against 85 K for guessing their median. Many of the published ones are only upper bounds, and one is disputed. On the old cases, which are no test of the changes, it grew the metal in 19 of the 24 that did (RPBE in 4, and rev-vdW-DF2 in 2 if every adsorbate crowds every other), and wrongly in 3 of the 11 that didn't. It was off by 78 K (16%; +58 K) in 18 lowest reported temperatures of growth, against 47 K for guessing, and by 267 K (50%; +255 K) in 8 of decomposition, or 126 K (24%; +37 K) with graphite, against 86 K. Temperatures outside 50 to 650 °C count as those ends, and without graphite 9 of the 15 precursors didn't decompose below 650 °C. Most of the processes that grew the metal burn the ligands of Ru, Rh or Ir, and none confirms the model's growth from a chloride, or of a silicide or an aluminide. The model also missed our pass mark on published processes for Co, Cu, Ni, Pt, W and four nitrides, with no silicide or aluminide among them. They were listed beforehand, but the model was then changed after runs on closely related cycles, and a few weren't calculated. In rev-vdW-DF2 it grew the metal in 13 of 15 that did (7 if every adsorbate crowds every other, and 4 in RPBE), though two of those were only a Cu precursor's own decomposition. The count stayed at 13 until more of nitrogen's steps were added, which made it 14, but that came after these results had been seen, so the gain is no test. It grew the metal in just 2 of 12 more that had been set aside as poorer tests. It grew a conducting nitride in 2 of 10 that did, and only from 450 °C. Of 28 that gave an oxide, another nitride or nothing, it wrongly grew the conductor in 11 (4 with that crowding), and nothing in 14. With O₂ or O₃ as the only co-reactant, all 12 processes of Co, Cu, Ni and W really gave oxides, but it gave the metal in 7. It was off by a mean 122 K (23% of the absolute temperature; +89 K with its sign) in 11 lowest reported temperatures of growth, most of all on the nitrides, against 79 K for guessing their median. In 11 temperatures of decomposition, many only bounds and none on Cu or Ni, it was off by 264 K (51%; +264 K), or 135 K (26%; +84 K) with graphite, against 66 K. Those figures count as 650 °C the 2 that didn't grow below that, and the 7 that didn't decompose (1 with graphite)."], "members": [{"member": "Ir(C2H4)2(acac)", "note": "No temperature can be given in rev-vdW-DF2, r²SCAN+rVV10, optB88-vdW and RPBE. In the model all sites are alike, and each fragment and top has the best place that was found, so on this face every site can act as the step's edge, and the terraces have no paths of their own. The precursor's carbon has no sink in the model's main runs, so any that stays shuts the face, and limits the growth by assumption. A lack of deposition by the precursor alone, or a window's upper end, is therefore no sign that it's stable."}, {"member": "Ir(C2H4)2Cp", "note": "No temperature can be given in rev-vdW-DF2, r²SCAN+rVV10, optB88-vdW and RPBE. In the model all sites are alike, and each fragment and top has the best place that was found, so on this face every site can act as the step's edge, and the terraces have no paths of their own. As the precursor lands, a ligand already lets go of much of its hold on the metal, so its binding includes that, and its first barriers aren't those of the whole molecule. Whether a search finds such a form is partly chance, and can make similar precursors' binding differ by over 2 eV. The precursor's carbon has no sink in the model's main runs, so any that stays shuts the face, and limits the growth by assumption. A lack of deposition by the precursor alone, or a window's upper end, is therefore no sign that it's stable. In the other limit, if its carbon can also become graphite with no barrier, which may be too easy, the precursor alone first goes on depositing at 400 °C in rev-vdW-DF2."}, {"member": "Ir(CH2CHCH2)(CO)3", "note": "Perhaps lower in rev-vdW-DF2 and optB88-vdW. With shared crowding, 348 K. In the model all sites are alike, and each fragment and top has the best place that was found, so on this face every site can act as the step's edge, and the terraces have no paths of their own. As the precursor lands, a ligand already lets go of much of its hold on the metal, so its binding includes that, and its first barriers aren't those of the whole molecule. Whether a search finds such a form is partly chance, and can make similar precursors' binding differ by over 2 eV. The precursor's carbon has no sink in the model's main runs, so any that stays shuts the face, and limits the growth by assumption. A lack of deposition by the precursor alone, or a window's upper end, is therefore no sign that it's stable. In the other limit, if its carbon can also become graphite with no barrier, which may be too easy, the precursor alone first goes on depositing at 50 °C in rev-vdW-DF2.", "rev-vdW-DF2": 323.0, "r²SCAN+rVV10": 348.0, "optB88-vdW": 323.0}, {"member": "Ir(CH2CHCH2)3", "note": "Perhaps lower in rev-vdW-DF2, r²SCAN+rVV10 and optB88-vdW. In the model all sites are alike, and each fragment and top has the best place that was found, so on this face every site can act as the step's edge, and the terraces have no paths of their own. As the precursor lands, a ligand already lets go of much of its hold on the metal, so its binding includes that, and its first barriers aren't those of the whole molecule. Whether a search finds such a form is partly chance, and can make similar precursors' binding differ by over 2 eV. The precursor's carbon has no sink in the model's main runs, so any that stays shuts the face, and limits the growth by assumption. A lack of deposition by the precursor alone, or a window's upper end, is therefore no sign that it's stable. In the other limit, if its carbon can also become graphite with no barrier, which may be too easy, the precursor alone first goes on depositing at 50 °C in rev-vdW-DF2.", "rev-vdW-DF2": 323.0, "r²SCAN+rVV10": 323.0, "optB88-vdW": 323.0, "RPBE": 523.0}, {"member": "Ir(CH2CHCHCH2)Cp", "note": "No temperature can be given in r²SCAN+rVV10 and RPBE. With shared crowding, none. In the model all sites are alike, and each fragment and top has the best place that was found, so on this face every site can act as the step's edge, and the terraces have no paths of their own. As the precursor lands, a ligand already lets go of much of its hold on the metal, so its binding includes that, and its first barriers aren't those of the whole molecule. Whether a search finds such a form is partly chance, and can make similar precursors' binding differ by over 2 eV. The precursor's carbon has no sink in the model's main runs, so any that stays shuts the face, and limits the growth by assumption. A lack of deposition by the precursor alone, or a window's upper end, is therefore no sign that it's stable. In the other limit, if its carbon can also become graphite with no barrier, which may be too easy, the precursor alone first goes on depositing at 375 °C in rev-vdW-DF2.", "rev-vdW-DF2": 898.0, "optB88-vdW": 848.0}, {"member": "Ir(EtCp)(chd)", "note": "No temperature can be given in r²SCAN+rVV10. Perhaps lower in rev-vdW-DF2 and optB88-vdW. At 525 to 575 °C in rev-vdW-DF2 the deposit rises in step with the precursor's dose, though the precursor alone deposits almost nothing. That run has only the shared steps, and may crowd the precursor's own O, N or Si differently, so either result may be false. In the model all sites are alike, and each fragment and top has the best place that was found, so on this face every site can act as the step's edge, and the terraces have no paths of their own. As the precursor lands, a ligand already lets go of much of its hold on the metal, so its binding includes that, and its first barriers aren't those of the whole molecule. Whether a search finds such a form is partly chance, and can make similar precursors' binding differ by over 2 eV. The precursor's carbon has no sink in the model's main runs, so any that stays shuts the face, and limits the growth by assumption. A lack of deposition by the precursor alone, or a window's upper end, is therefore no sign that it's stable. In the other limit, if its carbon can also become graphite with no barrier, which may be too easy, the precursor alone first goes on depositing at 50 °C in rev-vdW-DF2.", "rev-vdW-DF2": 323.0, "optB88-vdW": 323.0, "RPBE": 398.0}, {"member": "Ir(EtCp)(cod)", "note": "No temperature can be given in rev-vdW-DF2, r²SCAN+rVV10, optB88-vdW and RPBE. In the model all sites are alike, and each fragment and top has the best place that was found, so on this face every site can act as the step's edge, and the terraces have no paths of their own. As the precursor lands, a ligand already lets go of much of its hold on the metal, so its binding includes that, and its first barriers aren't those of the whole molecule. Whether a search finds such a form is partly chance, and can make similar precursors' binding differ by over 2 eV. The precursor's carbon has no sink in the model's main runs, so any that stays shuts the face, and limits the growth by assumption. A lack of deposition by the precursor alone, or a window's upper end, is therefore no sign that it's stable. In the other limit, if its carbon can also become graphite with no barrier, which may be too easy, the precursor alone first goes on depositing at 375 °C in rev-vdW-DF2."}, {"member": "Ir(MeCp)(chd)", "note": "No temperature can be given in RPBE. At 575 °C in r²SCAN+rVV10 the deposit rises in step with the precursor's dose, though the precursor alone deposits almost nothing. That run has only the shared steps, and may crowd the precursor's own O, N or Si differently, so either result may be false. In the model all sites are alike, and each fragment and top has the best place that was found, so on this face every site can act as the step's edge, and the terraces have no paths of their own. As the precursor lands, a ligand already lets go of much of its hold on the metal, so its binding includes that, and its first barriers aren't those of the whole molecule. Whether a search finds such a form is partly chance, and can make similar precursors' binding differ by over 2 eV. The precursor's carbon has no sink in the model's main runs, so any that stays shuts the face, and limits the growth by assumption. A lack of deposition by the precursor alone, or a window's upper end, is therefore no sign that it's stable. In the other limit, if its carbon can also become graphite with no barrier, which may be too easy, the precursor alone first goes on depositing at 75 °C in rev-vdW-DF2.", "rev-vdW-DF2": 348.0, "r²SCAN+rVV10": 373.0, "optB88-vdW": 348.0}, {"member": "Ir(MeCp)(cod)", "note": "No temperature can be given in rev-vdW-DF2, r²SCAN+rVV10, optB88-vdW and RPBE. In the model all sites are alike, and each fragment and top has the best place that was found, so on this face every site can act as the step's edge, and the terraces have no paths of their own. As the precursor lands, a ligand already lets go of much of its hold on the metal, so its binding includes that, and its first barriers aren't those of the whole molecule. Whether a search finds such a form is partly chance, and can make similar precursors' binding differ by over 2 eV. The precursor's carbon has no sink in the model's main runs, so any that stays shuts the face, and limits the growth by assumption. A lack of deposition by the precursor alone, or a window's upper end, is therefore no sign that it's stable. In the other limit, if its carbon can also become graphite with no barrier, which may be too easy, the precursor alone first goes on depositing at 375 °C in rev-vdW-DF2."}, {"member": "Ir(acac)(CO)2", "note": "No temperature can be given in RPBE. With shared crowding, 648 K. In the model all sites are alike, and each fragment and top has the best place that was found, so on this face every site can act as the step's edge, and the terraces have no paths of their own. As the precursor lands, a ligand already lets go of much of its hold on the metal, so its binding includes that, and its first barriers aren't those of the whole molecule. Whether a search finds such a form is partly chance, and can make similar precursors' binding differ by over 2 eV. The precursor's carbon has no sink in the model's main runs, so any that stays shuts the face, and limits the growth by assumption. A lack of deposition by the precursor alone, or a window's upper end, is therefore no sign that it's stable.", "rev-vdW-DF2": 898.0, "optB88-vdW": 523.0}, {"member": "Ir(acac)3", "note": "No temperature can be given in rev-vdW-DF2, r²SCAN+rVV10, optB88-vdW and RPBE. In the model all sites are alike, and each fragment and top has the best place that was found, so on this face every site can act as the step's edge, and the terraces have no paths of their own. The precursor's carbon has no sink in the model's main runs, so any that stays shuts the face, and limits the growth by assumption. A lack of deposition by the precursor alone, or a window's upper end, is therefore no sign that it's stable. In the other limit, if its carbon can also become graphite with no barrier, which may be too easy, the precursor alone first goes on depositing at 250 °C in rev-vdW-DF2."}, {"member": "Ir(cod)Cp", "note": "No temperature can be given in rev-vdW-DF2, r²SCAN+rVV10, optB88-vdW and RPBE. In the model all sites are alike, and each fragment and top has the best place that was found, so on this face every site can act as the step's edge, and the terraces have no paths of their own. As the precursor lands, a ligand already lets go of much of its hold on the metal, so its binding includes that, and its first barriers aren't those of the whole molecule. Whether a search finds such a form is partly chance, and can make similar precursors' binding differ by over 2 eV. The precursor's carbon has no sink in the model's main runs, so any that stays shuts the face, and limits the growth by assumption. A lack of deposition by the precursor alone, or a window's upper end, is therefore no sign that it's stable. In the other limit, if its carbon can also become graphite with no barrier, which may be too easy, the precursor alone first goes on depositing at 400 °C in rev-vdW-DF2."}, {"member": "Ir(hfac)(CO)2", "note": "No temperature can be given in rev-vdW-DF2, r²SCAN+rVV10, optB88-vdW and RPBE. In the model all sites are alike, and each fragment and top has the best place that was found, so on this face every site can act as the step's edge, and the terraces have no paths of their own. As the precursor lands, a ligand already lets go of much of its hold on the metal, so its binding includes that, and its first barriers aren't those of the whole molecule. Whether a search finds such a form is partly chance, and can make similar precursors' binding differ by over 2 eV. The precursor's carbon has no sink in the model's main runs, so any that stays shuts the face, and limits the growth by assumption. A lack of deposition by the precursor alone, or a window's upper end, is therefore no sign that it's stable. In the other limit, if its carbon can also become graphite with no barrier, which may be too easy, the precursor alone still stops up to 650 °C in rev-vdW-DF2. Other residues, or fragments that don't reach bare C, can still shut the face, so that is no sign of stability either."}, {"member": "IrCp(CO)2", "note": "No temperature can be given in rev-vdW-DF2, r²SCAN+rVV10 and RPBE. In the model all sites are alike, and each fragment and top has the best place that was found, so on this face every site can act as the step's edge, and the terraces have no paths of their own. As the precursor lands, a ligand already lets go of much of its hold on the metal, so its binding includes that, and its first barriers aren't those of the whole molecule. Whether a search finds such a form is partly chance, and can make similar precursors' binding differ by over 2 eV. The precursor's carbon has no sink in the model's main runs, so any that stays shuts the face, and limits the growth by assumption. A lack of deposition by the precursor alone, or a window's upper end, is therefore no sign that it's stable. In the other limit, if its carbon can also become graphite with no barrier, which may be too easy, the precursor alone first goes on depositing at 425 °C in rev-vdW-DF2.", "optB88-vdW": 773.0}, {"member": "IrF6", "note": "None up to 923 K in rev-vdW-DF2, r²SCAN+rVV10, optB88-vdW and RPBE. In the model all sites are alike, and each fragment and top has the best place that was found, so on this face every site can act as the step's edge, and the terraces have no paths of their own."}]}, {"quantity": "the lowest temperature at which one dose of the precursor by itself leaves a C atom a nm² in broken ligands, in K", "methods_and_checks": ["Our own mean-field simulations of thermal ALD on one face of the film, every 25 °C from 50 to 650 °C, with rate constants from plane-wave DFT: rev-vdW-DF2's structures and vibrations, and each functional's single points. The model has only the film's own surface and buries free carbon only where a quantity says so, so it can miss the decomposition that ends a real window. It assumes that by-products never return, so that an uphill cycle can run, that a dose of Si or B limits itself, and that just one layer of a compound film can react in a cycle, and mixes freely. It also assumes that H and a co-reactant's own species don't crowd the precursor's, though in DFT's layers they do. Many windows rest on that, so a note gives rev-vdW-DF2's value with shared crowding where it differs. Each cycle has its own list of steps, whose choice can change a carbon-bearing precursor's growth hundreds of times, and decide whether there is any. A full layer can jam, since a step's products need their whole size in it, which can give a false lack of growth. Growth counts as the film's where it's near its composition, the precursor doesn't go on depositing with its residues, and no one foreign solid stays favoured, with over one atom a nm² of its foreign elements on the face, through all the doses (in unlimited growth, the precursor's) of the last cycle, or of most of the last ones where they swing. One usually is after some dose, so a real film may be impure. Growth doesn't count as self-limited where a longer dose of the precursor, or of a co-reactant with Al or Zn, was found to raise the deposit steeply, to several layers. All four functionals put every checked deposition from a halide, a carbonyl or RuO4 too far uphill, by about half of its enthalpy's mean size, so a lack of growth, or etching, may be false even where they agree. This model missed our pass mark against published processes (70% of each outcome right, and temperatures within 50 K, better than guessing their median and 75% in order). So did an earlier version, whose cases guided its changes. It ran at its own doses, on flat faces, and is fitted to no case, but wasn't built blind to any. Growth counted, self-limited or not, at any temperature that the paper tried, unless one foreign solid stayed favoured. The figures are rev-vdW-DF2's. Its new cases are too few for a pass. Of 6 processes that grew the metal, it grew it in 3, but all of those are just old cases with one more dose. In 6 that grew an oxide or a nitride, it grew no metal, but nothing else either. For 7 precursors, its temperatures of decomposition were a mean 219 K from the published ones (42% of the absolute temperature; +162 K with its sign), or 120 K (23%; +40 K) if their carbon can become graphite, against 85 K for guessing their median. Many of the published ones are only upper bounds, and one is disputed. On the old cases, which are no test of the changes, it grew the metal in 19 of the 24 that did (RPBE in 4, and rev-vdW-DF2 in 2 if every adsorbate crowds every other), and wrongly in 3 of the 11 that didn't. It was off by 78 K (16%; +58 K) in 18 lowest reported temperatures of growth, against 47 K for guessing, and by 267 K (50%; +255 K) in 8 of decomposition, or 126 K (24%; +37 K) with graphite, against 86 K. Temperatures outside 50 to 650 °C count as those ends, and without graphite 9 of the 15 precursors didn't decompose below 650 °C. Most of the processes that grew the metal burn the ligands of Ru, Rh or Ir, and none confirms the model's growth from a chloride, or of a silicide or an aluminide. The model also missed our pass mark on published processes for Co, Cu, Ni, Pt, W and four nitrides, with no silicide or aluminide among them. They were listed beforehand, but the model was then changed after runs on closely related cycles, and a few weren't calculated. In rev-vdW-DF2 it grew the metal in 13 of 15 that did (7 if every adsorbate crowds every other, and 4 in RPBE), though two of those were only a Cu precursor's own decomposition. The count stayed at 13 until more of nitrogen's steps were added, which made it 14, but that came after these results had been seen, so the gain is no test. It grew the metal in just 2 of 12 more that had been set aside as poorer tests. It grew a conducting nitride in 2 of 10 that did, and only from 450 °C. Of 28 that gave an oxide, another nitride or nothing, it wrongly grew the conductor in 11 (4 with that crowding), and nothing in 14. With O₂ or O₃ as the only co-reactant, all 12 processes of Co, Cu, Ni and W really gave oxides, but it gave the metal in 7. It was off by a mean 122 K (23% of the absolute temperature; +89 K with its sign) in 11 lowest reported temperatures of growth, most of all on the nitrides, against 79 K for guessing their median. In 11 temperatures of decomposition, many only bounds and none on Cu or Ni, it was off by 264 K (51%; +264 K), or 135 K (26%; +84 K) with graphite, against 66 K. Those figures count as 650 °C the 2 that didn't grow below that, and the 7 that didn't decompose (1 with graphite)."], "members": [{"member": "Ir(C2H4)2(acac)", "note": "Perhaps lower in rev-vdW-DF2, r²SCAN+rVV10, optB88-vdW and RPBE. In the model all sites are alike, and each fragment and top has the best place that was found, so on this face every site can act as the step's edge, and the terraces have no paths of their own. The precursor's carbon has no sink in the model's main runs, so any that stays shuts the face, and limits the growth by assumption. A lack of deposition by the precursor alone, or a window's upper end, is therefore no sign that it's stable.", "rev-vdW-DF2": 323.0, "r²SCAN+rVV10": 323.0, "optB88-vdW": 323.0, "RPBE": 323.0}, {"member": "Ir(C2H4)2Cp", "note": "Perhaps lower in rev-vdW-DF2, r²SCAN+rVV10, optB88-vdW and RPBE. In the model all sites are alike, and each fragment and top has the best place that was found, so on this face every site can act as the step's edge, and the terraces have no paths of their own. As the precursor lands, a ligand already lets go of much of its hold on the metal, so its binding includes that, and its first barriers aren't those of the whole molecule. Whether a search finds such a form is partly chance, and can make similar precursors' binding differ by over 2 eV. The precursor's carbon has no sink in the model's main runs, so any that stays shuts the face, and limits the growth by assumption. A lack of deposition by the precursor alone, or a window's upper end, is therefore no sign that it's stable. In the other limit, if its carbon can also become graphite with no barrier, which may be too easy, the precursor alone first goes on depositing at 400 °C in rev-vdW-DF2.", "rev-vdW-DF2": 323.0, "r²SCAN+rVV10": 323.0, "optB88-vdW": 323.0, "RPBE": 323.0}, {"member": "Ir(CH2CHCH2)(CO)3", "note": "Perhaps lower in RPBE. With shared crowding, 323 K. In the model all sites are alike, and each fragment and top has the best place that was found, so on this face every site can act as the step's edge, and the terraces have no paths of their own. As the precursor lands, a ligand already lets go of much of its hold on the metal, so its binding includes that, and its first barriers aren't those of the whole molecule. Whether a search finds such a form is partly chance, and can make similar precursors' binding differ by over 2 eV. The precursor's carbon has no sink in the model's main runs, so any that stays shuts the face, and limits the growth by assumption. A lack of deposition by the precursor alone, or a window's upper end, is therefore no sign that it's stable. In the other limit, if its carbon can also become graphite with no barrier, which may be too easy, the precursor alone first goes on depositing at 50 °C in rev-vdW-DF2.", "rev-vdW-DF2": 373.0, "r²SCAN+rVV10": 348.0, "optB88-vdW": 398.0, "RPBE": 323.0}, {"member": "Ir(CH2CHCH2)3", "note": "Perhaps lower in rev-vdW-DF2, r²SCAN+rVV10, optB88-vdW and RPBE. In the model all sites are alike, and each fragment and top has the best place that was found, so on this face every site can act as the step's edge, and the terraces have no paths of their own. As the precursor lands, a ligand already lets go of much of its hold on the metal, so its binding includes that, and its first barriers aren't those of the whole molecule. Whether a search finds such a form is partly chance, and can make similar precursors' binding differ by over 2 eV. The precursor's carbon has no sink in the model's main runs, so any that stays shuts the face, and limits the growth by assumption. A lack of deposition by the precursor alone, or a window's upper end, is therefore no sign that it's stable. In the other limit, if its carbon can also become graphite with no barrier, which may be too easy, the precursor alone first goes on depositing at 50 °C in rev-vdW-DF2.", "rev-vdW-DF2": 323.0, "r²SCAN+rVV10": 323.0, "optB88-vdW": 323.0, "RPBE": 323.0}, {"member": "Ir(CH2CHCHCH2)Cp", "note": "Perhaps lower in rev-vdW-DF2, r²SCAN+rVV10, optB88-vdW and RPBE. In the model all sites are alike, and each fragment and top has the best place that was found, so on this face every site can act as the step's edge, and the terraces have no paths of their own. As the precursor lands, a ligand already lets go of much of its hold on the metal, so its binding includes that, and its first barriers aren't those of the whole molecule. Whether a search finds such a form is partly chance, and can make similar precursors' binding differ by over 2 eV. The precursor's carbon has no sink in the model's main runs, so any that stays shuts the face, and limits the growth by assumption. A lack of deposition by the precursor alone, or a window's upper end, is therefore no sign that it's stable. In the other limit, if its carbon can also become graphite with no barrier, which may be too easy, the precursor alone first goes on depositing at 375 °C in rev-vdW-DF2.", "rev-vdW-DF2": 323.0, "r²SCAN+rVV10": 323.0, "optB88-vdW": 323.0, "RPBE": 323.0}, {"member": "Ir(EtCp)(chd)", "note": "Perhaps lower in rev-vdW-DF2, r²SCAN+rVV10, optB88-vdW and RPBE. At 525 to 575 °C in rev-vdW-DF2 the deposit rises in step with the precursor's dose, though the precursor alone deposits almost nothing. That run has only the shared steps, and may crowd the precursor's own O, N or Si differently, so either result may be false. In the model all sites are alike, and each fragment and top has the best place that was found, so on this face every site can act as the step's edge, and the terraces have no paths of their own. As the precursor lands, a ligand already lets go of much of its hold on the metal, so its binding includes that, and its first barriers aren't those of the whole molecule. Whether a search finds such a form is partly chance, and can make similar precursors' binding differ by over 2 eV. The precursor's carbon has no sink in the model's main runs, so any that stays shuts the face, and limits the growth by assumption. A lack of deposition by the precursor alone, or a window's upper end, is therefore no sign that it's stable. In the other limit, if its carbon can also become graphite with no barrier, which may be too easy, the precursor alone first goes on depositing at 50 °C in rev-vdW-DF2.", "rev-vdW-DF2": 323.0, "r²SCAN+rVV10": 323.0, "optB88-vdW": 323.0, "RPBE": 323.0}, {"member": "Ir(EtCp)(cod)", "note": "Perhaps lower in rev-vdW-DF2, r²SCAN+rVV10, optB88-vdW and RPBE. In the model all sites are alike, and each fragment and top has the best place that was found, so on this face every site can act as the step's edge, and the terraces have no paths of their own. As the precursor lands, a ligand already lets go of much of its hold on the metal, so its binding includes that, and its first barriers aren't those of the whole molecule. Whether a search finds such a form is partly chance, and can make similar precursors' binding differ by over 2 eV. The precursor's carbon has no sink in the model's main runs, so any that stays shuts the face, and limits the growth by assumption. A lack of deposition by the precursor alone, or a window's upper end, is therefore no sign that it's stable. In the other limit, if its carbon can also become graphite with no barrier, which may be too easy, the precursor alone first goes on depositing at 375 °C in rev-vdW-DF2.", "rev-vdW-DF2": 323.0, "r²SCAN+rVV10": 323.0, "optB88-vdW": 323.0, "RPBE": 323.0}, {"member": "Ir(MeCp)(chd)", "note": "Perhaps lower in rev-vdW-DF2, r²SCAN+rVV10, optB88-vdW and RPBE. At 575 °C in r²SCAN+rVV10 the deposit rises in step with the precursor's dose, though the precursor alone deposits almost nothing. That run has only the shared steps, and may crowd the precursor's own O, N or Si differently, so either result may be false. In the model all sites are alike, and each fragment and top has the best place that was found, so on this face every site can act as the step's edge, and the terraces have no paths of their own. As the precursor lands, a ligand already lets go of much of its hold on the metal, so its binding includes that, and its first barriers aren't those of the whole molecule. Whether a search finds such a form is partly chance, and can make similar precursors' binding differ by over 2 eV. The precursor's carbon has no sink in the model's main runs, so any that stays shuts the face, and limits the growth by assumption. A lack of deposition by the precursor alone, or a window's upper end, is therefore no sign that it's stable. In the other limit, if its carbon can also become graphite with no barrier, which may be too easy, the precursor alone first goes on depositing at 75 °C in rev-vdW-DF2.", "rev-vdW-DF2": 323.0, "r²SCAN+rVV10": 323.0, "optB88-vdW": 323.0, "RPBE": 323.0}, {"member": "Ir(MeCp)(cod)", "note": "Perhaps lower in rev-vdW-DF2, r²SCAN+rVV10, optB88-vdW and RPBE. In the model all sites are alike, and each fragment and top has the best place that was found, so on this face every site can act as the step's edge, and the terraces have no paths of their own. As the precursor lands, a ligand already lets go of much of its hold on the metal, so its binding includes that, and its first barriers aren't those of the whole molecule. Whether a search finds such a form is partly chance, and can make similar precursors' binding differ by over 2 eV. The precursor's carbon has no sink in the model's main runs, so any that stays shuts the face, and limits the growth by assumption. A lack of deposition by the precursor alone, or a window's upper end, is therefore no sign that it's stable. In the other limit, if its carbon can also become graphite with no barrier, which may be too easy, the precursor alone first goes on depositing at 375 °C in rev-vdW-DF2.", "rev-vdW-DF2": 323.0, "r²SCAN+rVV10": 323.0, "optB88-vdW": 323.0, "RPBE": 323.0}, {"member": "Ir(acac)(CO)2", "note": "Perhaps lower in rev-vdW-DF2, r²SCAN+rVV10, optB88-vdW and RPBE. In the model all sites are alike, and each fragment and top has the best place that was found, so on this face every site can act as the step's edge, and the terraces have no paths of their own. As the precursor lands, a ligand already lets go of much of its hold on the metal, so its binding includes that, and its first barriers aren't those of the whole molecule. Whether a search finds such a form is partly chance, and can make similar precursors' binding differ by over 2 eV. The precursor's carbon has no sink in the model's main runs, so any that stays shuts the face, and limits the growth by assumption. A lack of deposition by the precursor alone, or a window's upper end, is therefore no sign that it's stable.", "rev-vdW-DF2": 323.0, "r²SCAN+rVV10": 323.0, "optB88-vdW": 323.0, "RPBE": 323.0}, {"member": "Ir(acac)3", "note": "None up to 923 K in RPBE. Perhaps lower in rev-vdW-DF2, r²SCAN+rVV10 and optB88-vdW. In the model all sites are alike, and each fragment and top has the best place that was found, so on this face every site can act as the step's edge, and the terraces have no paths of their own. The precursor's carbon has no sink in the model's main runs, so any that stays shuts the face, and limits the growth by assumption. A lack of deposition by the precursor alone, or a window's upper end, is therefore no sign that it's stable. In the other limit, if its carbon can also become graphite with no barrier, which may be too easy, the precursor alone first goes on depositing at 250 °C in rev-vdW-DF2.", "rev-vdW-DF2": 323.0, "r²SCAN+rVV10": 323.0, "optB88-vdW": 323.0}, {"member": "Ir(cod)Cp", "note": "Perhaps lower in rev-vdW-DF2, r²SCAN+rVV10, optB88-vdW and RPBE. In the model all sites are alike, and each fragment and top has the best place that was found, so on this face every site can act as the step's edge, and the terraces have no paths of their own. As the precursor lands, a ligand already lets go of much of its hold on the metal, so its binding includes that, and its first barriers aren't those of the whole molecule. Whether a search finds such a form is partly chance, and can make similar precursors' binding differ by over 2 eV. The precursor's carbon has no sink in the model's main runs, so any that stays shuts the face, and limits the growth by assumption. A lack of deposition by the precursor alone, or a window's upper end, is therefore no sign that it's stable. In the other limit, if its carbon can also become graphite with no barrier, which may be too easy, the precursor alone first goes on depositing at 400 °C in rev-vdW-DF2.", "rev-vdW-DF2": 323.0, "r²SCAN+rVV10": 323.0, "optB88-vdW": 323.0, "RPBE": 323.0}, {"member": "Ir(hfac)(CO)2", "note": "Perhaps lower in rev-vdW-DF2, r²SCAN+rVV10, optB88-vdW and RPBE. In the model all sites are alike, and each fragment and top has the best place that was found, so on this face every site can act as the step's edge, and the terraces have no paths of their own. As the precursor lands, a ligand already lets go of much of its hold on the metal, so its binding includes that, and its first barriers aren't those of the whole molecule. Whether a search finds such a form is partly chance, and can make similar precursors' binding differ by over 2 eV. The precursor's carbon has no sink in the model's main runs, so any that stays shuts the face, and limits the growth by assumption. A lack of deposition by the precursor alone, or a window's upper end, is therefore no sign that it's stable. In the other limit, if its carbon can also become graphite with no barrier, which may be too easy, the precursor alone still stops up to 650 °C in rev-vdW-DF2. Other residues, or fragments that don't reach bare C, can still shut the face, so that is no sign of stability either.", "rev-vdW-DF2": 323.0, "r²SCAN+rVV10": 323.0, "optB88-vdW": 323.0, "RPBE": 323.0}, {"member": "IrCp(CO)2", "note": "Perhaps lower in rev-vdW-DF2, r²SCAN+rVV10, optB88-vdW and RPBE. In the model all sites are alike, and each fragment and top has the best place that was found, so on this face every site can act as the step's edge, and the terraces have no paths of their own. As the precursor lands, a ligand already lets go of much of its hold on the metal, so its binding includes that, and its first barriers aren't those of the whole molecule. Whether a search finds such a form is partly chance, and can make similar precursors' binding differ by over 2 eV. The precursor's carbon has no sink in the model's main runs, so any that stays shuts the face, and limits the growth by assumption. A lack of deposition by the precursor alone, or a window's upper end, is therefore no sign that it's stable. In the other limit, if its carbon can also become graphite with no barrier, which may be too easy, the precursor alone first goes on depositing at 425 °C in rev-vdW-DF2.", "rev-vdW-DF2": 323.0, "r²SCAN+rVV10": 323.0, "optB88-vdW": 323.0, "RPBE": 323.0}], "agreement": {"all methods but RPBE": {"on_each_member's_sign": {"agree": 14, "disagree": 0}, "on_each_pair's_order": {"agree": 0, "disagree": 0, "too_close_to_tell": 91}}, "all methods": {"on_each_member's_sign": {"agree": 14, "disagree": 0}, "on_each_pair's_order": {"agree": 0, "disagree": 0, "too_close_to_tell": 91}}, "r²SCAN+rVV10 against rev-vdW-DF2": {"on_each_member's_sign": {"agree": 14, "disagree": 0}, "on_each_pair's_order": {"agree": 0, "disagree": 0, "too_close_to_tell": 91}, "mean_difference": -1.79, "mean_absolute_difference_as_percent_of_the_mean_size": 0.5, "mean_absolute_difference_in_changes_between_members_as_percent_of_their_mean_size": null}, "optB88-vdW against rev-vdW-DF2": {"on_each_member's_sign": {"agree": 14, "disagree": 0}, "on_each_pair's_order": {"agree": 13, "disagree": 0, "too_close_to_tell": 78}, "mean_difference": 1.79, "mean_absolute_difference_as_percent_of_the_mean_size": 0.5, "mean_absolute_difference_in_changes_between_members_as_percent_of_their_mean_size": null}, "RPBE against rev-vdW-DF2": {"on_each_member's_sign": {"agree": 13, "disagree": 0}, "on_each_pair's_order": {"agree": 0, "disagree": 0, "too_close_to_tell": 78}, "mean_difference": -3.85, "mean_absolute_difference_as_percent_of_the_mean_size": 1.2, "mean_absolute_difference_in_changes_between_members_as_percent_of_their_mean_size": null}}}, {"quantity": "the lowest temperature at which the precursor by itself goes on depositing if its carbon can also become graphite with no barrier, in K", "methods_and_checks": ["Our own mean-field simulations of thermal ALD on one face of the film, every 25 °C from 50 to 650 °C, with rate constants from plane-wave DFT: rev-vdW-DF2's structures and vibrations, and each functional's single points. The model has only the film's own surface and buries free carbon only where a quantity says so, so it can miss the decomposition that ends a real window. It assumes that by-products never return, so that an uphill cycle can run, that a dose of Si or B limits itself, and that just one layer of a compound film can react in a cycle, and mixes freely. It also assumes that H and a co-reactant's own species don't crowd the precursor's, though in DFT's layers they do. Many windows rest on that, so a note gives rev-vdW-DF2's value with shared crowding where it differs. Each cycle has its own list of steps, whose choice can change a carbon-bearing precursor's growth hundreds of times, and decide whether there is any. A full layer can jam, since a step's products need their whole size in it, which can give a false lack of growth. Growth counts as the film's where it's near its composition, the precursor doesn't go on depositing with its residues, and no one foreign solid stays favoured, with over one atom a nm² of its foreign elements on the face, through all the doses (in unlimited growth, the precursor's) of the last cycle, or of most of the last ones where they swing. One usually is after some dose, so a real film may be impure. Growth doesn't count as self-limited where a longer dose of the precursor, or of a co-reactant with Al or Zn, was found to raise the deposit steeply, to several layers. All four functionals put every checked deposition from a halide, a carbonyl or RuO4 too far uphill, by about half of its enthalpy's mean size, so a lack of growth, or etching, may be false even where they agree. This model missed our pass mark against published processes (70% of each outcome right, and temperatures within 50 K, better than guessing their median and 75% in order). So did an earlier version, whose cases guided its changes. It ran at its own doses, on flat faces, and is fitted to no case, but wasn't built blind to any. Growth counted, self-limited or not, at any temperature that the paper tried, unless one foreign solid stayed favoured. The figures are rev-vdW-DF2's. Its new cases are too few for a pass. Of 6 processes that grew the metal, it grew it in 3, but all of those are just old cases with one more dose. In 6 that grew an oxide or a nitride, it grew no metal, but nothing else either. For 7 precursors, its temperatures of decomposition were a mean 219 K from the published ones (42% of the absolute temperature; +162 K with its sign), or 120 K (23%; +40 K) if their carbon can become graphite, against 85 K for guessing their median. Many of the published ones are only upper bounds, and one is disputed. On the old cases, which are no test of the changes, it grew the metal in 19 of the 24 that did (RPBE in 4, and rev-vdW-DF2 in 2 if every adsorbate crowds every other), and wrongly in 3 of the 11 that didn't. It was off by 78 K (16%; +58 K) in 18 lowest reported temperatures of growth, against 47 K for guessing, and by 267 K (50%; +255 K) in 8 of decomposition, or 126 K (24%; +37 K) with graphite, against 86 K. Temperatures outside 50 to 650 °C count as those ends, and without graphite 9 of the 15 precursors didn't decompose below 650 °C. Most of the processes that grew the metal burn the ligands of Ru, Rh or Ir, and none confirms the model's growth from a chloride, or of a silicide or an aluminide. The model also missed our pass mark on published processes for Co, Cu, Ni, Pt, W and four nitrides, with no silicide or aluminide among them. They were listed beforehand, but the model was then changed after runs on closely related cycles, and a few weren't calculated. In rev-vdW-DF2 it grew the metal in 13 of 15 that did (7 if every adsorbate crowds every other, and 4 in RPBE), though two of those were only a Cu precursor's own decomposition. The count stayed at 13 until more of nitrogen's steps were added, which made it 14, but that came after these results had been seen, so the gain is no test. It grew the metal in just 2 of 12 more that had been set aside as poorer tests. It grew a conducting nitride in 2 of 10 that did, and only from 450 °C. Of 28 that gave an oxide, another nitride or nothing, it wrongly grew the conductor in 11 (4 with that crowding), and nothing in 14. With O₂ or O₃ as the only co-reactant, all 12 processes of Co, Cu, Ni and W really gave oxides, but it gave the metal in 7. It was off by a mean 122 K (23% of the absolute temperature; +89 K with its sign) in 11 lowest reported temperatures of growth, most of all on the nitrides, against 79 K for guessing their median. In 11 temperatures of decomposition, many only bounds and none on Cu or Ni, it was off by 264 K (51%; +264 K), or 135 K (26%; +84 K) with graphite, against 66 K. Those figures count as 650 °C the 2 that didn't grow below that, and the 7 that didn't decompose (1 with graphite)."], "members": [{"member": "Ir(C2H4)2(acac)", "note": "In the model all sites are alike, and each fragment and top has the best place that was found, so on this face every site can act as the step's edge, and the terraces have no paths of their own. The precursor's carbon has no sink in the model's main runs, so any that stays shuts the face, and limits the growth by assumption. A lack of deposition by the precursor alone, or a window's upper end, is therefore no sign that it's stable.", "rev-vdW-DF2": 473.0, "RPBE": 573.0}, {"member": "Ir(C2H4)2Cp", "note": "Perhaps lower in r²SCAN+rVV10. In the model all sites are alike, and each fragment and top has the best place that was found, so on this face every site can act as the step's edge, and the terraces have no paths of their own. As the precursor lands, a ligand already lets go of much of its hold on the metal, so its binding includes that, and its first barriers aren't those of the whole molecule. Whether a search finds such a form is partly chance, and can make similar precursors' binding differ by over 2 eV. The precursor's carbon has no sink in the model's main runs, so any that stays shuts the face, and limits the growth by assumption. A lack of deposition by the precursor alone, or a window's upper end, is therefore no sign that it's stable. In the other limit, if its carbon can also become graphite with no barrier, which may be too easy, the precursor alone first goes on depositing at 400 °C in rev-vdW-DF2.", "rev-vdW-DF2": 673.0, "r²SCAN+rVV10": 323.0, "optB88-vdW": 673.0}, {"member": "Ir(CH2CHCH2)(CO)3", "note": "Perhaps lower in rev-vdW-DF2 and optB88-vdW. With shared crowding, 348 K. In the model all sites are alike, and each fragment and top has the best place that was found, so on this face every site can act as the step's edge, and the terraces have no paths of their own. As the precursor lands, a ligand already lets go of much of its hold on the metal, so its binding includes that, and its first barriers aren't those of the whole molecule. Whether a search finds such a form is partly chance, and can make similar precursors' binding differ by over 2 eV. The precursor's carbon has no sink in the model's main runs, so any that stays shuts the face, and limits the growth by assumption. A lack of deposition by the precursor alone, or a window's upper end, is therefore no sign that it's stable. In the other limit, if its carbon can also become graphite with no barrier, which may be too easy, the precursor alone first goes on depositing at 50 °C in rev-vdW-DF2.", "rev-vdW-DF2": 323.0, "r²SCAN+rVV10": 348.0, "optB88-vdW": 323.0}, {"member": "Ir(CH2CHCH2)3", "note": "Perhaps lower in rev-vdW-DF2, r²SCAN+rVV10 and optB88-vdW. In the model all sites are alike, and each fragment and top has the best place that was found, so on this face every site can act as the step's edge, and the terraces have no paths of their own. As the precursor lands, a ligand already lets go of much of its hold on the metal, so its binding includes that, and its first barriers aren't those of the whole molecule. Whether a search finds such a form is partly chance, and can make similar precursors' binding differ by over 2 eV. The precursor's carbon has no sink in the model's main runs, so any that stays shuts the face, and limits the growth by assumption. A lack of deposition by the precursor alone, or a window's upper end, is therefore no sign that it's stable. In the other limit, if its carbon can also become graphite with no barrier, which may be too easy, the precursor alone first goes on depositing at 50 °C in rev-vdW-DF2.", "rev-vdW-DF2": 323.0, "r²SCAN+rVV10": 323.0, "optB88-vdW": 323.0, "RPBE": 523.0}, {"member": "Ir(CH2CHCHCH2)Cp", "note": "In the model all sites are alike, and each fragment and top has the best place that was found, so on this face every site can act as the step's edge, and the terraces have no paths of their own. As the precursor lands, a ligand already lets go of much of its hold on the metal, so its binding includes that, and its first barriers aren't those of the whole molecule. Whether a search finds such a form is partly chance, and can make similar precursors' binding differ by over 2 eV. The precursor's carbon has no sink in the model's main runs, so any that stays shuts the face, and limits the growth by assumption. A lack of deposition by the precursor alone, or a window's upper end, is therefore no sign that it's stable. In the other limit, if its carbon can also become graphite with no barrier, which may be too easy, the precursor alone first goes on depositing at 375 °C in rev-vdW-DF2.", "rev-vdW-DF2": 648.0, "r²SCAN+rVV10": 673.0, "RPBE": 548.0}, {"member": "Ir(EtCp)(chd)", "note": "Perhaps lower in rev-vdW-DF2 and optB88-vdW. At 525 to 575 °C in rev-vdW-DF2 the deposit rises in step with the precursor's dose, though the precursor alone deposits almost nothing. That run has only the shared steps, and may crowd the precursor's own O, N or Si differently, so either result may be false. In the model all sites are alike, and each fragment and top has the best place that was found, so on this face every site can act as the step's edge, and the terraces have no paths of their own. As the precursor lands, a ligand already lets go of much of its hold on the metal, so its binding includes that, and its first barriers aren't those of the whole molecule. Whether a search finds such a form is partly chance, and can make similar precursors' binding differ by over 2 eV. The precursor's carbon has no sink in the model's main runs, so any that stays shuts the face, and limits the growth by assumption. A lack of deposition by the precursor alone, or a window's upper end, is therefore no sign that it's stable. In the other limit, if its carbon can also become graphite with no barrier, which may be too easy, the precursor alone first goes on depositing at 50 °C in rev-vdW-DF2.", "rev-vdW-DF2": 323.0, "r²SCAN+rVV10": 748.0, "optB88-vdW": 323.0, "RPBE": 398.0}, {"member": "Ir(EtCp)(cod)", "note": "In the model all sites are alike, and each fragment and top has the best place that was found, so on this face every site can act as the step's edge, and the terraces have no paths of their own. As the precursor lands, a ligand already lets go of much of its hold on the metal, so its binding includes that, and its first barriers aren't those of the whole molecule. Whether a search finds such a form is partly chance, and can make similar precursors' binding differ by over 2 eV. The precursor's carbon has no sink in the model's main runs, so any that stays shuts the face, and limits the growth by assumption. A lack of deposition by the precursor alone, or a window's upper end, is therefore no sign that it's stable. In the other limit, if its carbon can also become graphite with no barrier, which may be too easy, the precursor alone first goes on depositing at 375 °C in rev-vdW-DF2.", "rev-vdW-DF2": 648.0, "r²SCAN+rVV10": 673.0, "optB88-vdW": 673.0, "RPBE": 673.0}, {"member": "Ir(MeCp)(chd)", "note": "At 575 °C in r²SCAN+rVV10 the deposit rises in step with the precursor's dose, though the precursor alone deposits almost nothing. That run has only the shared steps, and may crowd the precursor's own O, N or Si differently, so either result may be false. In the model all sites are alike, and each fragment and top has the best place that was found, so on this face every site can act as the step's edge, and the terraces have no paths of their own. As the precursor lands, a ligand already lets go of much of its hold on the metal, so its binding includes that, and its first barriers aren't those of the whole molecule. Whether a search finds such a form is partly chance, and can make similar precursors' binding differ by over 2 eV. The precursor's carbon has no sink in the model's main runs, so any that stays shuts the face, and limits the growth by assumption. A lack of deposition by the precursor alone, or a window's upper end, is therefore no sign that it's stable. In the other limit, if its carbon can also become graphite with no barrier, which may be too easy, the precursor alone first goes on depositing at 75 °C in rev-vdW-DF2.", "rev-vdW-DF2": 348.0, "r²SCAN+rVV10": 373.0, "optB88-vdW": 348.0}, {"member": "Ir(MeCp)(cod)", "note": "In the model all sites are alike, and each fragment and top has the best place that was found, so on this face every site can act as the step's edge, and the terraces have no paths of their own. As the precursor lands, a ligand already lets go of much of its hold on the metal, so its binding includes that, and its first barriers aren't those of the whole molecule. Whether a search finds such a form is partly chance, and can make similar precursors' binding differ by over 2 eV. The precursor's carbon has no sink in the model's main runs, so any that stays shuts the face, and limits the growth by assumption. A lack of deposition by the precursor alone, or a window's upper end, is therefore no sign that it's stable. In the other limit, if its carbon can also become graphite with no barrier, which may be too easy, the precursor alone first goes on depositing at 375 °C in rev-vdW-DF2.", "rev-vdW-DF2": 648.0, "r²SCAN+rVV10": 673.0, "optB88-vdW": 648.0, "RPBE": 548.0}, {"member": "Ir(acac)(CO)2", "note": "In the model all sites are alike, and each fragment and top has the best place that was found, so on this face every site can act as the step's edge, and the terraces have no paths of their own. As the precursor lands, a ligand already lets go of much of its hold on the metal, so its binding includes that, and its first barriers aren't those of the whole molecule. Whether a search finds such a form is partly chance, and can make similar precursors' binding differ by over 2 eV. The precursor's carbon has no sink in the model's main runs, so any that stays shuts the face, and limits the growth by assumption. A lack of deposition by the precursor alone, or a window's upper end, is therefore no sign that it's stable.", "rev-vdW-DF2": 473.0, "RPBE": 448.0}, {"member": "Ir(acac)3", "note": "No temperature can be given in RPBE. In the model all sites are alike, and each fragment and top has the best place that was found, so on this face every site can act as the step's edge, and the terraces have no paths of their own. The precursor's carbon has no sink in the model's main runs, so any that stays shuts the face, and limits the growth by assumption. A lack of deposition by the precursor alone, or a window's upper end, is therefore no sign that it's stable. In the other limit, if its carbon can also become graphite with no barrier, which may be too easy, the precursor alone first goes on depositing at 250 °C in rev-vdW-DF2.", "rev-vdW-DF2": 523.0, "r²SCAN+rVV10": 548.0}, {"member": "Ir(cod)Cp", "note": "With shared crowding, 648 K. In the model all sites are alike, and each fragment and top has the best place that was found, so on this face every site can act as the step's edge, and the terraces have no paths of their own. As the precursor lands, a ligand already lets go of much of its hold on the metal, so its binding includes that, and its first barriers aren't those of the whole molecule. Whether a search finds such a form is partly chance, and can make similar precursors' binding differ by over 2 eV. The precursor's carbon has no sink in the model's main runs, so any that stays shuts the face, and limits the growth by assumption. A lack of deposition by the precursor alone, or a window's upper end, is therefore no sign that it's stable. In the other limit, if its carbon can also become graphite with no barrier, which may be too easy, the precursor alone first goes on depositing at 400 °C in rev-vdW-DF2.", "rev-vdW-DF2": 673.0, "r²SCAN+rVV10": 673.0, "optB88-vdW": 673.0, "RPBE": 573.0}, {"member": "Ir(hfac)(CO)2", "note": "No temperature can be given in rev-vdW-DF2, optB88-vdW and RPBE. In the model all sites are alike, and each fragment and top has the best place that was found, so on this face every site can act as the step's edge, and the terraces have no paths of their own. As the precursor lands, a ligand already lets go of much of its hold on the metal, so its binding includes that, and its first barriers aren't those of the whole molecule. Whether a search finds such a form is partly chance, and can make similar precursors' binding differ by over 2 eV. The precursor's carbon has no sink in the model's main runs, so any that stays shuts the face, and limits the growth by assumption. A lack of deposition by the precursor alone, or a window's upper end, is therefore no sign that it's stable. In the other limit, if its carbon can also become graphite with no barrier, which may be too easy, the precursor alone still stops up to 650 °C in rev-vdW-DF2. Other residues, or fragments that don't reach bare C, can still shut the face, so that is no sign of stability either.", "r²SCAN+rVV10": 923.0}, {"member": "IrCp(CO)2", "note": "In the model all sites are alike, and each fragment and top has the best place that was found, so on this face every site can act as the step's edge, and the terraces have no paths of their own. As the precursor lands, a ligand already lets go of much of its hold on the metal, so its binding includes that, and its first barriers aren't those of the whole molecule. Whether a search finds such a form is partly chance, and can make similar precursors' binding differ by over 2 eV. The precursor's carbon has no sink in the model's main runs, so any that stays shuts the face, and limits the growth by assumption. A lack of deposition by the precursor alone, or a window's upper end, is therefore no sign that it's stable. In the other limit, if its carbon can also become graphite with no barrier, which may be too easy, the precursor alone first goes on depositing at 425 °C in rev-vdW-DF2.", "rev-vdW-DF2": 698.0, "r²SCAN+rVV10": 698.0, "optB88-vdW": 698.0, "RPBE": 648.0}]}, {"quantity": "the width of the film's window of self-limited growth up to 400 °C, in K (25 for each temperature in it)", "methods_and_checks": ["Our own mean-field simulations of thermal ALD on one face of the film, every 25 °C from 50 to 650 °C, with rate constants from plane-wave DFT: rev-vdW-DF2's structures and vibrations, and each functional's single points. The model has only the film's own surface and buries free carbon only where a quantity says so, so it can miss the decomposition that ends a real window. It assumes that by-products never return, so that an uphill cycle can run, that a dose of Si or B limits itself, and that just one layer of a compound film can react in a cycle, and mixes freely. It also assumes that H and a co-reactant's own species don't crowd the precursor's, though in DFT's layers they do. Many windows rest on that, so a note gives rev-vdW-DF2's value with shared crowding where it differs. Each cycle has its own list of steps, whose choice can change a carbon-bearing precursor's growth hundreds of times, and decide whether there is any. A full layer can jam, since a step's products need their whole size in it, which can give a false lack of growth. Growth counts as the film's where it's near its composition, the precursor doesn't go on depositing with its residues, and no one foreign solid stays favoured, with over one atom a nm² of its foreign elements on the face, through all the doses (in unlimited growth, the precursor's) of the last cycle, or of most of the last ones where they swing. One usually is after some dose, so a real film may be impure. Growth doesn't count as self-limited where a longer dose of the precursor, or of a co-reactant with Al or Zn, was found to raise the deposit steeply, to several layers. All four functionals put every checked deposition from a halide, a carbonyl or RuO4 too far uphill, by about half of its enthalpy's mean size, so a lack of growth, or etching, may be false even where they agree. This model missed our pass mark against published processes (70% of each outcome right, and temperatures within 50 K, better than guessing their median and 75% in order). So did an earlier version, whose cases guided its changes. It ran at its own doses, on flat faces, and is fitted to no case, but wasn't built blind to any. Growth counted, self-limited or not, at any temperature that the paper tried, unless one foreign solid stayed favoured. The figures are rev-vdW-DF2's. Its new cases are too few for a pass. Of 6 processes that grew the metal, it grew it in 3, but all of those are just old cases with one more dose. In 6 that grew an oxide or a nitride, it grew no metal, but nothing else either. For 7 precursors, its temperatures of decomposition were a mean 219 K from the published ones (42% of the absolute temperature; +162 K with its sign), or 120 K (23%; +40 K) if their carbon can become graphite, against 85 K for guessing their median. Many of the published ones are only upper bounds, and one is disputed. On the old cases, which are no test of the changes, it grew the metal in 19 of the 24 that did (RPBE in 4, and rev-vdW-DF2 in 2 if every adsorbate crowds every other), and wrongly in 3 of the 11 that didn't. It was off by 78 K (16%; +58 K) in 18 lowest reported temperatures of growth, against 47 K for guessing, and by 267 K (50%; +255 K) in 8 of decomposition, or 126 K (24%; +37 K) with graphite, against 86 K. Temperatures outside 50 to 650 °C count as those ends, and without graphite 9 of the 15 precursors didn't decompose below 650 °C. Most of the processes that grew the metal burn the ligands of Ru, Rh or Ir, and none confirms the model's growth from a chloride, or of a silicide or an aluminide. The model also missed our pass mark on published processes for Co, Cu, Ni, Pt, W and four nitrides, with no silicide or aluminide among them. They were listed beforehand, but the model was then changed after runs on closely related cycles, and a few weren't calculated. In rev-vdW-DF2 it grew the metal in 13 of 15 that did (7 if every adsorbate crowds every other, and 4 in RPBE), though two of those were only a Cu precursor's own decomposition. The count stayed at 13 until more of nitrogen's steps were added, which made it 14, but that came after these results had been seen, so the gain is no test. It grew the metal in just 2 of 12 more that had been set aside as poorer tests. It grew a conducting nitride in 2 of 10 that did, and only from 450 °C. Of 28 that gave an oxide, another nitride or nothing, it wrongly grew the conductor in 11 (4 with that crowding), and nothing in 14. With O₂ or O₃ as the only co-reactant, all 12 processes of Co, Cu, Ni and W really gave oxides, but it gave the metal in 7. It was off by a mean 122 K (23% of the absolute temperature; +89 K with its sign) in 11 lowest reported temperatures of growth, most of all on the nitrides, against 79 K for guessing their median. In 11 temperatures of decomposition, many only bounds and none on Cu or Ni, it was off by 264 K (51%; +264 K), or 135 K (26%; +84 K) with graphite, against 66 K. Those figures count as 650 °C the 2 that didn't grow below that, and the 7 that didn't decompose (1 with graphite)."], "members": [{"member": "Ir(C2H4)2(acac)", "note": "With shared crowding, 0 K. The precursor's own deposition leaves 0 K of rev-vdW-DF2's window if its carbon can also become graphite with no barrier. At 350 °C rev-vdW-DF2 favours solid C after Ir(C2H4)2(acac), by 1.07 eV an atom. The model keeps such atoms on top, for another dose to remove, so a real film may be less pure, or that solid. In the model all sites are alike, and each fragment and top has the best place that was found, so on this face every site can act as the step's edge, and the terraces have no paths of their own. The precursor's carbon has no sink in the model's main runs, so any that stays shuts the face, and limits the growth by assumption. A lack of deposition by the precursor alone, or a window's upper end, is therefore no sign that it's stable.", "rev-vdW-DF2": 150.0, "r²SCAN+rVV10": 125.0, "optB88-vdW": 150.0, "RPBE": 150.0}, {"member": "Ir(C2H4)2Cp", "note": "With shared crowding, 0 K. At 350 °C rev-vdW-DF2 favours solid C after Ir(C2H4)2Cp, by 1.11 eV an atom. The model keeps such atoms on top, for another dose to remove, so a real film may be less pure, or that solid. In the model all sites are alike, and each fragment and top has the best place that was found, so on this face every site can act as the step's edge, and the terraces have no paths of their own. As the precursor lands, a ligand already lets go of much of its hold on the metal, so its binding includes that, and its first barriers aren't those of the whole molecule. Whether a search finds such a form is partly chance, and can make similar precursors' binding differ by over 2 eV. The precursor's carbon has no sink in the model's main runs, so any that stays shuts the face, and limits the growth by assumption. A lack of deposition by the precursor alone, or a window's upper end, is therefore no sign that it's stable. In the other limit, if its carbon can also become graphite with no barrier, which may be too easy, the precursor alone first goes on depositing at 400 °C in rev-vdW-DF2.", "rev-vdW-DF2": 125.0, "optB88-vdW": 125.0}, {"member": "Ir(CH2CHCH2)(CO)3", "note": "In the model all sites are alike, and each fragment and top has the best place that was found, so on this face every site can act as the step's edge, and the terraces have no paths of their own. As the precursor lands, a ligand already lets go of much of its hold on the metal, so its binding includes that, and its first barriers aren't those of the whole molecule. Whether a search finds such a form is partly chance, and can make similar precursors' binding differ by over 2 eV. The precursor's carbon has no sink in the model's main runs, so any that stays shuts the face, and limits the growth by assumption. A lack of deposition by the precursor alone, or a window's upper end, is therefore no sign that it's stable. In the other limit, if its carbon can also become graphite with no barrier, which may be too easy, the precursor alone first goes on depositing at 50 °C in rev-vdW-DF2. Only thresholds tell the two apart, so it may still rise in step with the dose. ", "rev-vdW-DF2": 0.0, "r²SCAN+rVV10": 0.0, "optB88-vdW": 0.0, "RPBE": 125.0}, {"member": "Ir(CH2CHCH2)3", "note": "With shared crowding, 0 K. The precursor's own deposition leaves 0 K of rev-vdW-DF2's window if its carbon can also become graphite with no barrier. At 300 °C rev-vdW-DF2 favours solid C after Ir(CH2CHCH2)3, by 1.25 eV an atom. The model keeps such atoms on top, for another dose to remove, so a real film may be less pure, or that solid. In the model all sites are alike, and each fragment and top has the best place that was found, so on this face every site can act as the step's edge, and the terraces have no paths of their own. As the precursor lands, a ligand already lets go of much of its hold on the metal, so its binding includes that, and its first barriers aren't those of the whole molecule. Whether a search finds such a form is partly chance, and can make similar precursors' binding differ by over 2 eV. The precursor's carbon has no sink in the model's main runs, so any that stays shuts the face, and limits the growth by assumption. A lack of deposition by the precursor alone, or a window's upper end, is therefore no sign that it's stable. In the other limit, if its carbon can also become graphite with no barrier, which may be too easy, the precursor alone first goes on depositing at 50 °C in rev-vdW-DF2. Only thresholds tell the two apart, so it may still rise in step with the dose. ", "RPBE": 0.0}, {"member": "Ir(CH2CHCHCH2)Cp", "note": "With shared crowding, 0 K. The precursor's own deposition leaves 25 K of rev-vdW-DF2's window if its carbon can also become graphite with no barrier. At 375 °C rev-vdW-DF2 favours solid C after Ir(CH2CHCHCH2)Cp, by 1.24 eV an atom. The model keeps such atoms on top, for another dose to remove, so a real film may be less pure, or that solid. In the model all sites are alike, and each fragment and top has the best place that was found, so on this face every site can act as the step's edge, and the terraces have no paths of their own. As the precursor lands, a ligand already lets go of much of its hold on the metal, so its binding includes that, and its first barriers aren't those of the whole molecule. Whether a search finds such a form is partly chance, and can make similar precursors' binding differ by over 2 eV. The precursor's carbon has no sink in the model's main runs, so any that stays shuts the face, and limits the growth by assumption. A lack of deposition by the precursor alone, or a window's upper end, is therefore no sign that it's stable. In the other limit, if its carbon can also become graphite with no barrier, which may be too easy, the precursor alone first goes on depositing at 375 °C in rev-vdW-DF2. At 375 °C in r²SCAN+rVV10 the cycles don't settle, but swing, and their mean is given. Such swings need the model's uniform layer, and may not be real."}, {"member": "Ir(EtCp)(chd)", "note": "With shared crowding, 0 K. The precursor's own deposition leaves 0 K of rev-vdW-DF2's window if its carbon can also become graphite with no barrier. At 400 °C rev-vdW-DF2 favours solid C after Ir(EtCp)(chd), by 0.79 eV an atom. The model keeps such atoms on top, for another dose to remove, so a real film may be less pure, or that solid. At 525 to 575 °C in rev-vdW-DF2 the deposit rises in step with the precursor's dose, though the precursor alone deposits almost nothing. That run has only the shared steps, and may crowd the precursor's own O, N or Si differently, so either result may be false. In the model all sites are alike, and each fragment and top has the best place that was found, so on this face every site can act as the step's edge, and the terraces have no paths of their own. As the precursor lands, a ligand already lets go of much of its hold on the metal, so its binding includes that, and its first barriers aren't those of the whole molecule. Whether a search finds such a form is partly chance, and can make similar precursors' binding differ by over 2 eV. The precursor's carbon has no sink in the model's main runs, so any that stays shuts the face, and limits the growth by assumption. A lack of deposition by the precursor alone, or a window's upper end, is therefore no sign that it's stable. In the other limit, if its carbon can also become graphite with no barrier, which may be too easy, the precursor alone first goes on depositing at 50 °C in rev-vdW-DF2. Growth counts as self-limited at 150 to 350 °C in optB88-vdW; 325 to 350 and 475 to 650 °C in RPBE, though it's unlimited at a lower temperature. Only thresholds tell the two apart, so it may still rise in step with the dose.", "r²SCAN+rVV10": 0.0, "optB88-vdW": 0.0, "RPBE": 50.0}, {"member": "Ir(EtCp)(cod)", "note": "With shared crowding, 25 K. The precursor's own deposition leaves 50 K of rev-vdW-DF2's window if its carbon can also become graphite with no barrier. At 375 °C rev-vdW-DF2 favours solid C after Ir(EtCp)(cod), by 0.73 eV an atom. The model keeps such atoms on top, for another dose to remove, so a real film may be less pure, or that solid. In the model all sites are alike, and each fragment and top has the best place that was found, so on this face every site can act as the step's edge, and the terraces have no paths of their own. As the precursor lands, a ligand already lets go of much of its hold on the metal, so its binding includes that, and its first barriers aren't those of the whole molecule. Whether a search finds such a form is partly chance, and can make similar precursors' binding differ by over 2 eV. The precursor's carbon has no sink in the model's main runs, so any that stays shuts the face, and limits the growth by assumption. A lack of deposition by the precursor alone, or a window's upper end, is therefore no sign that it's stable. In the other limit, if its carbon can also become graphite with no barrier, which may be too easy, the precursor alone first goes on depositing at 375 °C in rev-vdW-DF2. At 350 °C in r²SCAN+rVV10; 375 to 400 °C in optB88-vdW the cycles don't settle, but swing, and their mean is given. Such swings need the model's uniform layer, and may not be real.", "r²SCAN+rVV10": 50.0, "optB88-vdW": 50.0, "RPBE": 50.0}, {"member": "Ir(MeCp)(chd)", "note": "With shared crowding, 0 K. The precursor's own deposition leaves 25 K of rev-vdW-DF2's window if its carbon can also become graphite with no barrier. At 375 °C rev-vdW-DF2 favours solid C after Ir(MeCp)(chd), by 0.78 eV an atom. The model keeps such atoms on top, for another dose to remove, so a real film may be less pure, or that solid. At 575 °C in r²SCAN+rVV10 the deposit rises in step with the precursor's dose, though the precursor alone deposits almost nothing. That run has only the shared steps, and may crowd the precursor's own O, N or Si differently, so either result may be false. In the model all sites are alike, and each fragment and top has the best place that was found, so on this face every site can act as the step's edge, and the terraces have no paths of their own. As the precursor lands, a ligand already lets go of much of its hold on the metal, so its binding includes that, and its first barriers aren't those of the whole molecule. Whether a search finds such a form is partly chance, and can make similar precursors' binding differ by over 2 eV. The precursor's carbon has no sink in the model's main runs, so any that stays shuts the face, and limits the growth by assumption. A lack of deposition by the precursor alone, or a window's upper end, is therefore no sign that it's stable. In the other limit, if its carbon can also become graphite with no barrier, which may be too easy, the precursor alone first goes on depositing at 75 °C in rev-vdW-DF2. Only thresholds tell the two apart, so it may still rise in step with the dose.", "optB88-vdW": 0.0}, {"member": "Ir(MeCp)(cod)", "note": "With shared crowding, 0 K. The precursor's own deposition leaves 0 K of rev-vdW-DF2's window if its carbon can also become graphite with no barrier. At 400 °C rev-vdW-DF2 favours solid C after Ir(MeCp)(cod), by 1.05 eV an atom. The model keeps such atoms on top, for another dose to remove, so a real film may be less pure, or that solid. In the model all sites are alike, and each fragment and top has the best place that was found, so on this face every site can act as the step's edge, and the terraces have no paths of their own. As the precursor lands, a ligand already lets go of much of its hold on the metal, so its binding includes that, and its first barriers aren't those of the whole molecule. Whether a search finds such a form is partly chance, and can make similar precursors' binding differ by over 2 eV. The precursor's carbon has no sink in the model's main runs, so any that stays shuts the face, and limits the growth by assumption. A lack of deposition by the precursor alone, or a window's upper end, is therefore no sign that it's stable. In the other limit, if its carbon can also become graphite with no barrier, which may be too easy, the precursor alone first goes on depositing at 375 °C in rev-vdW-DF2. At 325 to 375 °C in rev-vdW-DF2; 375 to 400 °C in r²SCAN+rVV10; 350 to 400 °C in optB88-vdW the cycles don't settle, but swing, and their mean is given. Such swings need the model's uniform layer, and may not be real.", "r²SCAN+rVV10": 0.0, "optB88-vdW": 0.0, "RPBE": 175.0}, {"member": "Ir(acac)(CO)2", "note": "With shared crowding, 0 K. The precursor's own deposition leaves 0 K of rev-vdW-DF2's window if its carbon can also become graphite with no barrier. At 350 °C rev-vdW-DF2 favours solid C after Ir(acac)(CO)2, by 1.11 eV an atom. The model keeps such atoms on top, for another dose to remove, so a real film may be less pure, or that solid. In the model all sites are alike, and each fragment and top has the best place that was found, so on this face every site can act as the step's edge, and the terraces have no paths of their own. As the precursor lands, a ligand already lets go of much of its hold on the metal, so its binding includes that, and its first barriers aren't those of the whole molecule. Whether a search finds such a form is partly chance, and can make similar precursors' binding differ by over 2 eV. The precursor's carbon has no sink in the model's main runs, so any that stays shuts the face, and limits the growth by assumption. A lack of deposition by the precursor alone, or a window's upper end, is therefore no sign that it's stable.", "rev-vdW-DF2": 150.0, "r²SCAN+rVV10": 125.0}, {"member": "Ir(acac)3", "note": "With shared crowding, 125 K. The precursor's own deposition leaves 0 K of rev-vdW-DF2's window if its carbon can also become graphite with no barrier. At 350 °C rev-vdW-DF2 favours solid C after Ir(acac)3, by 0.64 eV an atom. The model keeps such atoms on top, for another dose to remove, so a real film may be less pure, or that solid. In the model all sites are alike, and each fragment and top has the best place that was found, so on this face every site can act as the step's edge, and the terraces have no paths of their own. The precursor's carbon has no sink in the model's main runs, so any that stays shuts the face, and limits the growth by assumption. A lack of deposition by the precursor alone, or a window's upper end, is therefore no sign that it's stable. In the other limit, if its carbon can also become graphite with no barrier, which may be too easy, the precursor alone first goes on depositing at 250 °C in rev-vdW-DF2.", "rev-vdW-DF2": 150.0, "r²SCAN+rVV10": 125.0, "optB88-vdW": 150.0, "RPBE": 0.0}, {"member": "Ir(cod)Cp", "note": "With shared crowding, 0 K. The precursor's own deposition leaves 50 K of rev-vdW-DF2's window if its carbon can also become graphite with no barrier. At 375 °C rev-vdW-DF2 favours solid C after Ir(cod)Cp, by 1.40 eV an atom. The model keeps such atoms on top, for another dose to remove, so a real film may be less pure, or that solid. In the model all sites are alike, and each fragment and top has the best place that was found, so on this face every site can act as the step's edge, and the terraces have no paths of their own. As the precursor lands, a ligand already lets go of much of its hold on the metal, so its binding includes that, and its first barriers aren't those of the whole molecule. Whether a search finds such a form is partly chance, and can make similar precursors' binding differ by over 2 eV. The precursor's carbon has no sink in the model's main runs, so any that stays shuts the face, and limits the growth by assumption. A lack of deposition by the precursor alone, or a window's upper end, is therefore no sign that it's stable. In the other limit, if its carbon can also become graphite with no barrier, which may be too easy, the precursor alone first goes on depositing at 400 °C in rev-vdW-DF2. At 400 and 450 °C in r²SCAN+rVV10; 375 to 400 and 450 °C in optB88-vdW; 275 °C in RPBE the cycles don't settle, but swing, and their mean is given. Such swings need the model's uniform layer, and may not be real.", "r²SCAN+rVV10": 0.0, "optB88-vdW": 0.0, "RPBE": 175.0}, {"member": "Ir(hfac)(CO)2", "note": "With shared crowding, 125 K. At 350 °C rev-vdW-DF2 favours solid C after Ir(hfac)(CO)2, by 1.01 eV an atom. The model keeps such atoms on top, for another dose to remove, so a real film may be less pure, or that solid. In the model all sites are alike, and each fragment and top has the best place that was found, so on this face every site can act as the step's edge, and the terraces have no paths of their own. As the precursor lands, a ligand already lets go of much of its hold on the metal, so its binding includes that, and its first barriers aren't those of the whole molecule. Whether a search finds such a form is partly chance, and can make similar precursors' binding differ by over 2 eV. The precursor's carbon has no sink in the model's main runs, so any that stays shuts the face, and limits the growth by assumption. A lack of deposition by the precursor alone, or a window's upper end, is therefore no sign that it's stable. In the other limit, if its carbon can also become graphite with no barrier, which may be too easy, the precursor alone still stops up to 650 °C in rev-vdW-DF2. Other residues, or fragments that don't reach bare C, can still shut the face, so that is no sign of stability either.", "rev-vdW-DF2": 150.0, "r²SCAN+rVV10": 125.0, "optB88-vdW": 150.0}, {"member": "IrCp(CO)2", "note": "With shared crowding, 0 K. At 350 °C rev-vdW-DF2 favours solid C after IrCp(CO)2, by 1.45 eV an atom. The model keeps such atoms on top, for another dose to remove, so a real film may be less pure, or that solid. In the model all sites are alike, and each fragment and top has the best place that was found, so on this face every site can act as the step's edge, and the terraces have no paths of their own. As the precursor lands, a ligand already lets go of much of its hold on the metal, so its binding includes that, and its first barriers aren't those of the whole molecule. Whether a search finds such a form is partly chance, and can make similar precursors' binding differ by over 2 eV. The precursor's carbon has no sink in the model's main runs, so any that stays shuts the face, and limits the growth by assumption. A lack of deposition by the precursor alone, or a window's upper end, is therefore no sign that it's stable. In the other limit, if its carbon can also become graphite with no barrier, which may be too easy, the precursor alone first goes on depositing at 425 °C in rev-vdW-DF2.", "rev-vdW-DF2": 125.0, "optB88-vdW": 125.0, "RPBE": 125.0}, {"member": "IrF6", "note": "With shared crowding, 0 K. In the model all sites are alike, and each fragment and top has the best place that was found, so on this face every site can act as the step's edge, and the terraces have no paths of their own.", "optB88-vdW": 0.0, "RPBE": 0.0}]}]}